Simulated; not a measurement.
{"subject": "Diffusion of As in place of Si, with one Si vacancy, along the (101) twin boundary of NiSi (MnP type)", "series": ["Vacancies, alone or with a guest, diffusing along the (101) twin boundary of NiSi (MnP type), in which the moving element changes", "Diffusion of As in place of Si, with one Si vacancy, along grain boundaries of NiSi (MnP type), in which the boundary changes"], "method": "Plane-wave PAW r²SCAN, at a cutoff of 480 eV, with no spin–orbit coupling, zero-point energy, tunnelling or entropy. The periodic cell has 224 sites and one defect, 10.1 Å from its images. Its size is fixed, as are the atoms at its second boundary, 13.3 Å away. The perfect crystal's cell has 96 sites, and meshes that are about as dense. A learned potential proposed the defect's forms and the hops between them, some of several atoms at once, within about 4.5 Å of the boundary. An optimiser of ours then relaxed on r²SCAN's forces the forms that might be lowest, and the forms and saddles of the lowest routes, aiming at 0.03 eV/Å, on 4 k-points and with a Gaussian smearing of 0.25 eV. Those runs had no spin. It passed by those of the host's hops that the potential, corrected by the case's DFT results, put about 0.3 eV or more under their route's top. For some lesser hop it found only a path that stays under the route's top, and no saddle. Hops in which atoms pass from site to site in a ring round the cell, or that take an antisite about half its width from the rest of the defect, were left out. Each relaxed hop was traced from end to end, in steps that move no atom by more than about 1 Å, so a short one may have no points but its ends and its top. No frequencies were calculated. Each energy is a single point on 21 k-points, with a search for lower electronic states, extrapolated from a smearing of 0.15 eV. There the program solves a few k-points and interpolates to the rest, and the search's trials take a coarser mesh. The other methods are such single points on r²SCAN's deciding structures, on 21 k-points, scaled to their own volume of NiSi: PBEsol (360 eV, lengths × 0.9978) and RPBE (360 eV, lengths × 1.0162). Lengths, charges and moments are r²SCAN's. A route is a chain of hops that carries As on without end, at least partly along the named direction, and its migration barrier is its highest point over that defect's lowest form. A guest and its vacancy or extra atom travel together, within about half the cell's width, so routes on which they part are left out. Of the host's atoms only Si was sent from site to site, so forms and routes with antisites weren't sought, though any that turned up count. They could raise or lower the barrier. Each migration barrier counts from the lowest state in its own cell, so where the boundary binds the mover it can have a higher one than the crystal and still carry more.", "known_errors": "In random cases without a gap, a second search, twice as hard and on another potential, changed the easiest direction's value by 0.03 eV on average (2% of the mean value), and by over 0.1 eV in 4 of 32, and the other direction's by 0.02 eV on average (1% of the mean value), and by over 0.1 eV in 3 of 32. In tests, mostly of metals' grain boundaries, a new search in a cell of about twice the area changed the easiest direction's value by 0.15 eV on average (8% of the mean value), and by over 0.1 eV in 7 of 12, and the other direction's by 0.13 eV on average (6% of the mean value), and by over 0.1 eV in 3 of 11. One ordered boundary or interface at 0 K isn't a real one, which is more disordered and has many routes. ", "lab_check": "Too few measurements could be compared to pass or fail our migration barriers in conducting compounds. The mean error of r²SCAN was 1.56 eV for 3 loosely measured activation energies of guests in films of TiN (205% of their size, with all of ours too high). Such measurements disagree widely, and a film may have open gaps between its grains.", "clean_boundary": {"method": "r²SCAN", "crystal": "MnP type", "disorientation_deg": 85.01, "energy_J_m2": 0.573, "excess_volume_A": 0.15, "roomiest_hole_radius_A": 2.06, "roomiest_hole_radius_in_the_bulk_A": 1.93, "repeat_in_coincidence_cells": 2, "found_by": "A search of 978 trials on interatomic potentials, ranked by the learned PET-MAD, varied the grains' slide, the boundary's number of atoms and its repeat, at the crystal's composition. r²SCAN relaxed the lowest candidates, and this is the lowest of those that ended soundly, or the simplest that ties with it."}, "in_the_perfect_crystal": [{"defect": "As in place of Si, with one Si vacancy", "searched": {"PET-MAD": {"starts": 53, "forms": 30, "paths": 158}, "r²SCAN": {"forms": 6, "paths": 3, "further_tops_looked_at": 2}}, "forms": [{"form": "A", "As": {"neighbours_A": {"Ni": [2.3, 2.32, 2.33, 2.38, 2.45, 2.5], "Si": [2.64]}, "next_atom_beyond_those_A": 3.1, "Voronoi_volume_A3": 13.8, "from_the_nearest_Si_site_A": 0.13, "Bader_charge_e": -0.15}, "emptiest_Si_site_before_it_was_emptied": {"neighbours_A": {"Ni": [2.26, 2.31, 2.31, 2.36, 2.39, 2.39], "Si": [2.65, 2.65]}, "next_atom_beyond_those_A": 3.16, "Voronoi_volume_A3": 12.3}, "nearest_atom_to_that_site_now_A": 2.26, "As_to_that_A": 2.52, "over_the_lowest_form_eV": {"r²SCAN": 0.0}}, {"form": "B", "As": {"neighbours_A": {"Ni": [2.29, 2.34, 2.34, 2.37, 2.43, 2.43], "Si": [2.72, 2.72]}, "next_atom_beyond_those_A": 3.19, "Voronoi_volume_A3": 12.9, "from_the_nearest_Si_site_A": 0.04, "Bader_charge_e": -0.14}, "emptiest_Si_site_before_it_was_emptied": {"neighbours_A": {"Ni": [2.26, 2.31, 2.31, 2.36, 2.39, 2.39], "Si": [2.65, 2.65]}, "next_atom_beyond_those_A": 3.16, "Voronoi_volume_A3": 12.3}, "nearest_atom_to_that_site_now_A": 2.22, "As_to_that_A": 4.48, "over_the_lowest_form_eV": {"r²SCAN": 0.25}}], "main_hops": [{"hop": 1, "between_forms": ["A", "A"], "atoms_that_move_A": [["As", 2.39]], "As_at_the_top": {"neighbours_A": {"Ni": [2.18, 2.19]}, "next_atom_beyond_those_A": 2.54, "Voronoi_volume_A3": 15.0, "Bader_charge_e": -0.13}, "top_over_its_two_ends_eV": {"r²SCAN": [1.15, 1.15]}, "top_over_the_lowest_form_eV": {"r²SCAN": 1.15}}, {"hop": 2, "between_forms": ["A", "B"], "atoms_that_move_A": [["Si", 3.21]], "Si_at_the_top": {"neighbours_A": {"Ni": [2.16, 2.17, 2.19, 2.32], "Si": [2.3, 2.52]}, "next_atom_beyond_those_A": 2.9, "Voronoi_volume_A3": 13.1, "Bader_charge_e": 0.48}, "top_over_its_two_ends_eV": {"r²SCAN": [1.49, 1.24]}, "top_over_the_lowest_form_eV": {"r²SCAN": 1.49}}], "lowest_route_in_any_direction": {"hops_in_a_repeat": 6, "repeat_A": 3.35, "highest_hop": 2, "migration_barrier_eV": {"r²SCAN": 1.49, "PBEsol": 1.58, "RPBE": 1.39}}}], "at_the_boundary": [{"defect": "As in place of Si, with one Si vacancy", "searched": {"PET-MAD": {"starts": 284, "forms": 381, "paths": 1077}, "r²SCAN": {"forms": 47, "paths": 24, "further_tops_looked_at": 35}}, "forms": [{"form": "A", "As": {"height_A": 0.43, "neighbours_A": {"Ni": [2.29, 2.29, 2.31, 2.45, 2.45, 2.47, 2.47]}, "next_atom_beyond_those_A": 3.1, "Voronoi_volume_A3": 13.4, "from_the_nearest_Si_site_A": 0.17, "Bader_charge_e": -0.14}, "emptiest_Si_site_before_it_was_emptied": {"height_A": 3.19, "neighbours_A": {"Ni": [2.31, 2.35, 2.35, 2.39, 2.4, 2.4], "Si": [2.63, 2.63]}, "next_atom_beyond_those_A": 2.9, "Voronoi_volume_A3": 12.6}, "nearest_atom_to_that_site_now_A": 2.34, "As_to_that_A": 2.77, "over_the_lowest_form_eV": {"r²SCAN": 0.0}}, {"form": "B", "As": {"height_A": 0.08, "neighbours_A": {"Ni": [2.28, 2.29, 2.38, 2.46, 2.48], "Si": [2.66]}, "next_atom_beyond_those_A": 3.11, "Voronoi_volume_A3": 15.1, "from_the_nearest_Si_site_A": 0.16, "Bader_charge_e": -0.14}, "emptiest_Si_site_before_it_was_emptied": {"height_A": 1.82, "neighbours_A": {"Ni": [2.29, 2.31, 2.32, 2.32, 2.44], "Si": [2.66, 2.67, 2.71]}, "next_atom_beyond_those_A": 2.93, "Voronoi_volume_A3": 13.4}, "nearest_atom_to_that_site_now_A": 2.34, "As_to_that_A": 2.51, "over_the_lowest_form_eV": {"r²SCAN": 0.05}}, {"form": "C", "As": {"height_A": 0.08, "neighbours_A": {"Ni": [2.28, 2.29, 2.38, 2.46, 2.48], "Si": [2.66]}, "next_atom_beyond_those_A": 3.11, "Voronoi_volume_A3": 15.1, "from_the_nearest_Si_site_A": 0.16, "Bader_charge_e": -0.14}, "emptiest_Si_site_before_it_was_emptied": {"height_A": 1.82, "neighbours_A": {"Ni": [2.29, 2.32, 2.32, 2.32, 2.44], "Si": [2.66, 2.67, 2.71]}, "next_atom_beyond_those_A": 2.93, "Voronoi_volume_A3": 13.4}, "nearest_atom_to_that_site_now_A": 2.34, "As_to_that_A": 2.51, "over_the_lowest_form_eV": {"r²SCAN": 0.07}}, {"form": "D", "As": {"height_A": 0.08, "neighbours_A": {"Ni": [2.28, 2.29, 2.38, 2.46, 2.48], "Si": [2.66]}, "next_atom_beyond_those_A": 3.11, "Voronoi_volume_A3": 15.1, "from_the_nearest_Si_site_A": 0.75, "Bader_charge_e": -0.14}, "emptiest_Si_site_before_it_was_emptied": {"height_A": 1.82, "neighbours_A": {"Ni": [2.29, 2.32, 2.32, 2.32, 2.44], "Si": [2.66, 2.67, 2.71]}, "next_atom_beyond_those_A": 2.93, "Voronoi_volume_A3": 13.4}, "nearest_atom_to_that_site_now_A": 2.33, "As_to_that_A": 2.52, "over_the_lowest_form_eV": {"r²SCAN": 0.07}}, {"form": "E", "As": {"height_A": 1.7, "neighbours_A": {"Ni": [2.29, 2.29, 2.36, 2.37, 2.57], "Si": [2.72]}, "next_atom_beyond_those_A": 2.88, "Voronoi_volume_A3": 14.9, "from_the_nearest_Si_site_A": 0.17, "Bader_charge_e": -0.11}, "emptiest_Si_site_before_it_was_emptied": {"height_A": 0.3, "neighbours_A": {"Ni": [2.25, 2.3, 2.3, 2.38, 2.38, 2.42, 2.42]}, "next_atom_beyond_those_A": 2.9, "Voronoi_volume_A3": 12.1}, "nearest_atom_to_that_site_now_A": 2.15, "As_to_that_A": 2.77, "over_the_lowest_form_eV": {"r²SCAN": 0.19}}, {"form": "F", "As": {"height_A": 0.27, "neighbours_A": {"Ni": [2.28, 2.32, 2.32, 2.41, 2.41]}, "next_atom_beyond_those_A": 2.8, "Voronoi_volume_A3": 14.0, "from_the_nearest_Si_site_A": 0.27, "Bader_charge_e": -0.11}, "emptiest_Si_site_before_it_was_emptied": {"height_A": 3.32, "neighbours_A": {"Ni": [2.23, 2.25, 2.25, 2.35, 2.38, 2.39], "Si": [2.64, 2.64]}, "next_atom_beyond_those_A": 3.14, "Voronoi_volume_A3": 12.0}, "nearest_atom_to_that_site_now_A": 2.2, "As_to_that_A": 3.08, "over_the_lowest_form_eV": {"r²SCAN": 0.28}}, {"form": "G", "As": {"height_A": 0.21, "neighbours_A": {"Ni": [2.29, 2.36, 2.37, 2.38, 2.39], "Si": [2.73, 2.75]}, "next_atom_beyond_those_A": 3.17, "Voronoi_volume_A3": 14.0, "from_the_nearest_Si_site_A": 0.11, "Bader_charge_e": -0.08}, "emptiest_Si_site_before_it_was_emptied": {"height_A": 2.58, "neighbours_A": {"Ni": [2.26, 2.3, 2.3, 2.34, 2.35, 2.37], "Si": [2.63, 2.64]}, "next_atom_beyond_those_A": 3.13, "Voronoi_volume_A3": 12.1}, "nearest_atom_to_that_site_now_A": 2.28, "As_to_that_A": 4.1, "over_the_lowest_form_eV": {"r²SCAN": 0.37}}, {"form": "H", "As": {"height_A": 0.22, "neighbours_A": {"Ni": [2.3, 2.36, 2.36, 2.37, 2.37]}, "next_atom_beyond_those_A": 2.75, "Voronoi_volume_A3": 14.0, "from_the_nearest_Si_site_A": 0.09, "Bader_charge_e": -0.09}, "emptiest_Si_site_before_it_was_emptied": {"height_A": 3.83, "neighbours_A": {"Ni": [2.27, 2.3, 2.3, 2.32, 2.42, 2.42], "Si": [2.66, 2.66]}, "next_atom_beyond_those_A": 3.14, "Voronoi_volume_A3": 12.4}, "nearest_atom_to_that_site_now_A": 2.28, "As_to_that_A": 5.2, "over_the_lowest_form_eV": {"r²SCAN": 0.39}}, {"form": "I", "As": {"height_A": 1.81, "neighbours_A": {"Ni": [2.31, 2.33, 2.34, 2.35, 2.47]}, "next_atom_beyond_those_A": 2.72, "Voronoi_volume_A3": 13.9, "from_the_nearest_Si_site_A": 0.02, "Bader_charge_e": -0.12}, "emptiest_Si_site_before_it_was_emptied": {"height_A": 1.82, "neighbours_A": {"Ni": [2.29, 2.31, 2.32, 2.32, 2.44], "Si": [2.66, 2.67, 2.71]}, "next_atom_beyond_those_A": 2.93, "Voronoi_volume_A3": 13.4}, "nearest_atom_to_that_site_now_A": 2.29, "As_to_that_A": 5.25, "over_the_lowest_form_eV": {"r²SCAN": 0.46}}, {"form": "J", "As": {"height_A": 1.82, "neighbours_A": {"Ni": [2.32, 2.33, 2.34, 2.34, 2.48], "Si": [2.73, 2.78, 2.78]}, "next_atom_beyond_those_A": 2.99, "Voronoi_volume_A3": 14.0, "from_the_nearest_Si_site_A": 0.02, "Bader_charge_e": -0.11}, "emptiest_Si_site_before_it_was_emptied": {"height_A": 0.3, "neighbours_A": {"Ni": [2.25, 2.3, 2.3, 2.38, 2.38, 2.42, 2.42]}, "next_atom_beyond_those_A": 2.9, "Voronoi_volume_A3": 12.1}, "nearest_atom_to_that_site_now_A": 2.11, "As_to_that_A": 5.41, "over_the_lowest_form_eV": {"r²SCAN": 0.48}}, {"form": "K", "As": {"height_A": 1.19, "neighbours_A": {"Ni": [2.31, 2.34, 2.35, 2.43]}, "next_atom_beyond_those_A": 2.68, "Voronoi_volume_A3": 16.1, "from_the_nearest_Si_site_A": 1.4, "Bader_charge_e": -0.17}, "emptiest_Si_site_before_it_was_emptied": {"height_A": 0.21, "neighbours_A": {"Ni": [2.29, 2.31, 2.31, 2.36, 2.37], "Si": [2.67, 2.67]}, "next_atom_beyond_those_A": 3.08, "Voronoi_volume_A3": 13.5}, "nearest_atom_to_that_site_now_A": 2.07, "As_to_that_A": 3.37, "host_atoms_well_off_their_sites": 1, "over_the_lowest_form_eV": {"r²SCAN": 0.52}}], "main_hops": [{"hop": 1, "between_forms": ["D", "E"], "atoms_that_move_A": [["As", 2.35]], "As_at_the_top": {"height_A": 0.54, "neighbours_A": {"Ni": [2.15, 2.17]}, "next_atom_beyond_those_A": 2.46, "Voronoi_volume_A3": 16.5, "Bader_charge_e": -0.09}, "top_over_its_two_ends_eV": {"r²SCAN": [0.83, 0.72]}, "top_over_the_lowest_form_eV": {"r²SCAN": 0.9}}, {"hop": 2, "between_forms": ["one that isn't listed", "one that isn't listed"], "atoms_that_move_A": [["Si", 2.53]], "Si_at_the_top": {"height_A": 0.51, "neighbours_A": {"Ni": [2.11, 2.12]}, "next_atom_beyond_those_A": 2.4, "Voronoi_volume_A3": 15.9, "Bader_charge_e": 0.73}, "top_over_the_lowest_form_eV": {"r²SCAN": 1.21}}, {"hop": 3, "between_forms": ["I", "J"], "atoms_that_move_A": [["Si", 2.53]], "Si_at_the_top": {"height_A": 0.5, "neighbours_A": {"Ni": [2.11, 2.12]}, "next_atom_beyond_those_A": 2.4, "Voronoi_volume_A3": 15.9, "Bader_charge_e": 0.73}, "top_over_its_two_ends_eV": {"r²SCAN": [0.76, 0.74]}, "top_over_the_lowest_form_eV": {"r²SCAN": 1.21}}, {"hop": 4, "between_forms": ["one that isn't listed", "one that isn't listed"], "atoms_that_move_A": [["Si", 2.91], ["Si", 0.87]], "Si_at_the_top": {"height_A": 0.5, "neighbours_A": {"Ni": [2.11, 2.12]}, "next_atom_beyond_those_A": 2.4, "Voronoi_volume_A3": 15.9, "Bader_charge_e": 0.73}, "top_over_the_lowest_form_eV": {"r²SCAN": 1.22}}, {"hop": 5, "between_forms": ["one that isn't listed", "one that isn't listed"], "atoms_that_move_A": [["Si", 2.53]], "Si_at_the_top": {"height_A": 0.5, "neighbours_A": {"Ni": [2.11, 2.12]}, "next_atom_beyond_those_A": 2.4, "Voronoi_volume_A3": 15.9, "Bader_charge_e": 0.73}, "top_over_the_lowest_form_eV": {"r²SCAN": 1.22}}, {"hop": 6, "between_forms": ["K", "G"], "atoms_that_move_A": [["As", 3.28], ["Ni", 1.41], ["Si", 0.88]], "As_at_the_top": {"height_A": 0.02, "neighbours_A": {"Ni": [2.22, 2.32, 2.37, 2.38, 2.63], "Si": [2.71, 2.84]}, "next_atom_beyond_those_A": 3.14, "Voronoi_volume_A3": 14.9, "Bader_charge_e": -0.22}, "top_over_its_two_ends_eV": {"r²SCAN": [0.81, 0.96]}, "top_over_the_lowest_form_eV": {"r²SCAN": 1.33}}, {"hop": 7, "between_forms": ["one that isn't listed", "G"], "atoms_that_move_A": [["Si", 2.45]], "Si_at_the_top": {"height_A": 2.75, "neighbours_A": {"Ni": [2.1, 2.14]}, "next_atom_beyond_those_A": 2.47, "Voronoi_volume_A3": 13.8, "Bader_charge_e": 0.7}, "top_over_the_lowest_form_eV": {"r²SCAN": 1.38}}, {"hop": 8, "between_forms": ["one that isn't listed", "one that isn't listed"], "atoms_that_move_A": [["Si", 2.45]], "Si_at_the_top": {"height_A": 2.74, "neighbours_A": {"Ni": [2.1, 2.14]}, "next_atom_beyond_those_A": 2.46, "Voronoi_volume_A3": 13.8, "Bader_charge_e": 0.7}, "top_over_the_lowest_form_eV": {"r²SCAN": 1.39}}, {"hop": 9, "between_forms": ["one that isn't listed", "one that isn't listed"], "atoms_that_move_A": [["Si", 2.94]], "Si_at_the_top": {"height_A": 1.55, "neighbours_A": {"Ni": [2.15, 2.19, 2.21]}, "next_atom_beyond_those_A": 2.54, "Voronoi_volume_A3": 15.3, "Bader_charge_e": 0.62}, "top_over_the_lowest_form_eV": {"r²SCAN": 1.42}}, {"hop": 10, "between_forms": ["H", "F"], "atoms_that_move_A": [["Si", 3.05]], "Si_at_the_top": {"height_A": 3.29, "neighbours_A": {"Ni": [2.16, 2.16]}, "next_atom_beyond_those_A": 2.46, "Voronoi_volume_A3": 14.2, "Bader_charge_e": 0.54}, "top_over_its_two_ends_eV": {"r²SCAN": [1.05, 1.16]}, "top_over_the_lowest_form_eV": {"r²SCAN": 1.44}}], "lowest_route_along_[010]": {"hops_in_a_repeat": 20, "repeat_A": {"[010]": 6.69, "[-101]": 0.0}, "highest_hop": 5, "migration_barrier_eV": {"r²SCAN": 1.22, "PBEsol": 1.23, "RPBE": 1.1}}, "lowest_route_along_[-101]": {"hops_in_a_repeat": 22, "repeat_A": {"[010]": 0.0, "[-101]": 7.56}, "highest_hop": 10, "migration_barrier_eV": {"r²SCAN": 1.44, "PBEsol": 1.51, "RPBE": 1.3}}}], "result": {"in the perfect crystal": {"migration_barrier_eV": {"r²SCAN": 1.49, "PBEsol": 1.58, "RPBE": 1.39}}, "along [010]": {"migration_barrier_eV": {"r²SCAN": 1.22, "PBEsol": 1.23, "RPBE": 1.1}}, "along [-101]": {"migration_barrier_eV": {"r²SCAN": 1.44, "PBEsol": 1.51, "RPBE": 1.3}}, "segregation_energy_eV_negative_if_bound": {"r²SCAN": -0.05, "PBEsol": 0.01, "RPBE": -0.02}, "easiest_top_over_the_lowest_state_in_the_perfect_crystal_eV": {"r²SCAN": 1.17, "PBEsol": 1.24, "RPBE": 1.09}, "easiest_direction_less_the_perfect_crystal_eV": {"r²SCAN": -0.27, "PBEsol": -0.35, "RPBE": -0.28}, "agreement": "The methods agree on the sign. In r²SCAN, PBEsol and RPBE the migration barrier is lower along the boundary. They span 0.08 eV, or 23% of the largest.", "with_the_segregation_energy_counted": {"about": "That difference plus the segregation energy is the change in the activation energy of the flux that this defect carries, while it's dilute and in equilibrium with the perfect crystal. A strongly bound one soon fills its sites, and then gains less. Another defect may carry more.", "easiest_direction_less_the_perfect_crystal_eV": {"r²SCAN": -0.32, "PBEsol": -0.34, "RPBE": -0.3}, "agreement": "The methods agree on the sign. In r²SCAN, PBEsol and RPBE that flux has a lower activation energy along the boundary. They span 0.04 eV, or 12% of the largest."}, "log10_rates": {"about": "The common logarithm of (kT/h) exp(−E/kT), per second, with that migration barrier as E. The prefactor is assumed, and entropies and correlation are left out, so it may be off by a few powers of ten. It's for a defect that is already there.", "at_100_C": {"easiest direction": {"r²SCAN": -3.6, "PBEsol": -3.7, "RPBE": -2.0, "spread": 1.7}, "perfect crystal": {"r²SCAN": -7.2, "PBEsol": -8.4, "RPBE": -5.9, "spread": 2.5}}, "at_400_C": {"easiest direction": {"r²SCAN": 4.0, "PBEsol": 3.9, "RPBE": 4.9, "spread": 1.0}, "perfect crystal": {"r²SCAN": 2.0, "PBEsol": 1.3, "RPBE": 2.7, "spread": 1.4}}}}, "structures": {"of": "As in place of Si, with one Si vacancy, at the boundary, relaxed in r²SCAN", "cell_A": [[6.6893, 7.5588, 0.0], [-6.6893, 7.5588, 0.0], [0.0, 0.0, 26.6576]], "boundary_at_z_A": 13.33, "symbols": "Ni Ni Ni Ni Ni Ni Ni Ni Ni Ni Ni Ni Ni Ni Ni Ni Ni Ni Ni Ni Ni Ni Ni Ni Si Si Si Si Si Si Si Si Si Si Si Si Si Si Si Si Ni Ni Ni Ni Ni Ni Ni Ni Ni Ni Ni Ni Ni Ni Ni Ni Ni Ni Ni Ni Ni Ni Ni Ni Ni Ni Ni Ni Ni Ni Ni Ni Ni Ni Ni Ni Ni Ni Ni Ni Ni Ni Ni Ni Ni Ni Ni Ni Ni Ni Ni Ni Ni Ni Ni Ni Ni Ni Ni Ni Ni Ni Ni Ni Ni Ni Ni Ni Ni Ni Ni Ni Ni Ni Ni Ni Ni Ni Ni Ni Ni Ni Ni Ni Ni Ni Ni Ni Si Si Si Si Si Si Si Si Si Si Si Si Si Si Si Si Si Si Si Si Si Si Si Si Si Si Si Si Si Si Si Si Si Si Si Si Si Si Si Si Si Si Si Si Si Si Si Si Si Si Si Si Si Si Si Si Si Si Si Si Si Si Si Si Si Si Si Si Si Si Si Si Si Si Si Si Si Si Si Si Si Si Si Si Si Si Si Si Si Si Si Si Si Si As", "lowest_form_A": [[0.57, 6.38, 0.34], [4.44, 6.38, 0.34], [0.96, 4.14, 1.7], [4.05, 4.14, 1.7], [2.51, 0.21, 1.78], [5.85, 0.26, 1.91], [5.85, 4.04, 24.75], [2.51, 3.99, 24.88], [0.96, 0.36, 24.96], [4.05, 0.36, 24.96], [4.44, 2.61, 26.31], [0.57, 2.6, 26.31], [0.57, 13.94, 0.34], [4.44, 13.94, 0.34], [0.96, 11.7, 1.7], [4.05, 11.7, 1.7], [2.51, 7.77, 1.78], [5.85, 7.82, 1.91], [5.85, 11.6, 24.75], [2.51, 11.55, 24.88], [0.96, 7.92, 24.96], [4.05, 7.92, 24.96], [4.44, 10.16, 26.31], [0.57, 10.16, 26.31], [2.51, 5.13, 0.21], [5.85, 4.46, 0.3], [0.84, 1.82, 1.82], [4.18, 1.82, 1.82], [0.84, 5.6, 24.84], [4.18, 5.6, 24.84], [5.85, 0.68, 26.36], [2.51, 1.35, 26.45], [2.51, 12.69, 0.21], [5.85, 12.02, 0.3], [0.84, 9.38, 1.82], [4.18, 9.38, 1.82], [0.84, 13.16, 24.84], [4.18, 13.16, 24.84], [5.85, 8.24, 26.36], [2.51, 8.91, 26.45], [0.83, 2.86, 4.03], [4.19, 2.86, 4.02], [2.5, 6.61, 4.14], [5.85, 6.57, 4.14], [4.19, 0.65, 5.45], [0.84, 0.66, 5.46], [5.86, 4.37, 5.5], [2.51, 4.37, 5.55], [4.18, 6.98, 7.78], [0.83, 6.97, 7.8], [5.86, 3.14, 7.85], [2.53, 3.13, 7.85], [0.83, 4.73, 9.14], [4.18, 4.75, 9.19], [5.78, 0.94, 9.31], [2.5, 0.92, 9.3], [0.83, 3.58, 11.39], [4.13, 3.62, 11.53], [5.72, 7.21, 11.62], [2.79, 7.24, 11.73], [2.26, 4.97, 12.97], [6.15, 4.96, 12.98], [6.07, 1.25, 13.68], [2.24, 1.19, 13.67], [5.72, 3.43, 15.03], [2.63, 3.43, 15.02], [4.18, 7.34, 15.12], [0.84, 7.3, 15.19], [5.86, 4.7, 17.35], [2.5, 4.7, 17.36], [4.18, 0.96, 17.46], [0.84, 0.99, 17.47], [2.51, 6.92, 18.78], [5.85, 6.91, 18.79], [0.83, 3.2, 18.83], [4.18, 3.2, 18.87], [2.51, 0.58, 21.11], [5.86, 0.59, 21.15], [0.84, 4.43, 21.2], [4.18, 4.43, 21.2], [5.85, 2.79, 22.52], [2.51, 2.83, 22.52], [0.83, 6.64, 22.63], [4.18, 6.64, 22.63], [0.83, 10.43, 4.02], [4.18, 10.42, 4.02], [2.51, 14.17, 4.14], [5.86, 14.13, 4.14], [4.16, 8.21, 5.45], [0.84, 8.22, 5.44], [5.86, 11.92, 5.51], [2.51, 11.93, 5.54], [4.18, 14.54, 7.78], [0.83, 14.54, 7.82], [5.82, 10.69, 7.85], [2.5, 10.7, 7.86], [0.84, 12.31, 9.19], [4.18, 12.31, 9.19], [5.86, 8.48, 9.3], [2.58, 8.5, 9.31], [0.84, 11.07, 11.41], [4.23, 11.18, 11.53], [5.57, 14.8, 11.73], [2.64, 14.77, 11.62], [2.21, 12.52, 12.98], [6.1, 12.53, 12.97], [6.12, 8.75, 13.67], [2.29, 8.8, 13.68], [5.73, 10.99, 15.02], [2.64, 10.99, 15.03], [4.18, 14.9, 15.12], [0.84, 14.87, 15.23], [5.86, 12.26, 17.36], [2.5, 12.26, 17.35], [4.19, 8.52, 17.46], [0.84, 8.54, 17.45], [2.51, 14.47, 18.78], [5.85, 14.47, 18.79], [0.83, 10.76, 18.83], [4.18, 10.76, 18.87], [2.51, 8.14, 21.11], [5.85, 8.14, 21.15], [0.84, 12.0, 21.2], [4.18, 11.99, 21.2], [5.85, 10.35, 22.52], [2.5, 10.39, 22.52], [0.83, 14.2, 22.63], [4.19, 14.2, 22.63], [0.83, 6.3, 2.58], [4.18, 6.3, 2.59], [5.85, 4.37, 3.19], [2.51, 4.4, 3.32], [2.51, 1.3, 3.83], [5.86, 1.3, 3.88], [4.17, 5.95, 5.69], [0.84, 5.96, 5.71], [4.2, 2.85, 6.29], [0.83, 2.87, 6.31], [5.88, 0.92, 7.05], [2.51, 0.93, 7.03], [5.85, 5.4, 7.64], [2.48, 5.41, 7.68], [0.84, 2.49, 9.42], [4.17, 2.51, 9.49], [4.15, 6.95, 10.02], [5.86, 5.04, 10.74], [2.44, 5.18, 10.69], [5.81, 1.98, 11.46], [2.49, 1.99, 11.5], [4.23, 6.17, 13.15], [4.16, 2.48, 13.5], [0.84, 3.12, 13.59], [2.53, 5.73, 15.17], [5.85, 5.74, 15.16], [2.5, 1.26, 15.91], [5.85, 1.26, 15.92], [0.84, 3.19, 16.52], [4.18, 3.16, 16.64], [4.18, 6.26, 17.17], [0.84, 6.27, 17.19], [2.51, 1.62, 19.01], [5.85, 1.61, 19.02], [2.5, 4.71, 19.63], [5.86, 4.7, 19.63], [0.83, 6.64, 20.36], [4.18, 6.63, 20.36], [0.84, 2.17, 20.96], [4.18, 2.17, 20.98], [5.85, 5.08, 22.77], [2.51, 5.08, 22.83], [2.51, 0.62, 23.34], [5.85, 0.59, 23.46], [0.83, 2.52, 24.07], [4.18, 2.52, 24.07], [0.83, 13.86, 2.59], [4.19, 13.86, 2.59], [5.86, 11.93, 3.2], [2.51, 11.96, 3.31], [2.5, 8.86, 3.83], [5.85, 8.86, 3.89], [4.19, 13.5, 5.69], [0.84, 13.52, 5.7], [4.16, 10.41, 6.29], [0.83, 10.42, 6.29], [5.85, 8.49, 7.02], [2.48, 8.49, 7.06], [5.87, 12.96, 7.67], [2.5, 12.96, 7.65], [0.84, 9.95, 9.44], [4.2, 10.07, 9.49], [4.21, 14.51, 10.02], [0.84, 14.53, 10.14], [5.92, 12.74, 10.69], [2.5, 12.6, 10.74], [5.87, 9.54, 11.5], [2.55, 9.54, 11.46], [0.84, 14.47, 13.01], [4.13, 13.73, 13.15], [4.2, 10.04, 13.5], [0.84, 10.67, 13.63], [2.5, 13.3, 15.16], [5.83, 13.29, 15.17], [2.51, 8.82, 15.92], [5.86, 8.82, 15.91], [0.84, 10.75, 16.52], [4.19, 10.72, 16.64], [4.18, 13.82, 17.17], [0.84, 13.83, 17.21], [2.5, 9.18, 19.0], [5.85, 9.17, 19.02], [2.5, 12.27, 19.62], [5.86, 12.26, 19.63], [0.83, 14.2, 20.36], [4.18, 14.19, 20.36], [0.84, 9.73, 20.96], [4.18, 9.73, 20.98], [5.85, 12.64, 22.77], [2.51, 12.64, 22.83], [2.51, 8.18, 23.34], [5.85, 8.15, 23.46], [0.83, 10.08, 24.07], [4.18, 10.08, 24.07], [0.84, 6.99, 12.9]], "top_of_the_easiest_route_A": [[0.57, 6.38, 0.34], [4.44, 6.38, 0.34], [0.96, 4.14, 1.7], [4.05, 4.14, 1.7], [2.51, 0.21, 1.78], [5.85, 0.26, 1.91], [5.85, 4.04, 24.75], [2.51, 3.99, 24.88], [0.96, 0.36, 24.96], [4.05, 0.36, 24.96], [4.44, 2.61, 26.31], [0.57, 2.6, 26.31], [0.57, 13.94, 0.34], [4.44, 13.94, 0.34], [0.96, 11.7, 1.7], [4.05, 11.7, 1.7], [2.51, 7.77, 1.78], [5.85, 7.82, 1.91], [5.85, 11.6, 24.75], [2.51, 11.55, 24.88], [0.96, 7.92, 24.96], [4.05, 7.92, 24.96], [4.44, 10.16, 26.31], [0.57, 10.16, 26.31], [2.51, 5.13, 0.21], [5.85, 4.46, 0.3], [0.84, 1.82, 1.82], [4.18, 1.82, 1.82], [0.84, 5.6, 24.84], [4.18, 5.6, 24.84], [5.85, 0.68, 26.36], [2.51, 1.35, 26.45], [2.51, 12.69, 0.21], [5.85, 12.02, 0.3], [0.84, 9.38, 1.82], [4.18, 9.38, 1.82], [0.84, 13.16, 24.84], [4.18, 13.16, 24.84], [5.85, 8.24, 26.36], [2.51, 8.91, 26.45], [0.82, 2.86, 4.02], [4.18, 2.86, 4.02], [2.5, 6.6, 4.13], [5.84, 6.57, 4.14], [4.17, 0.64, 5.45], [0.82, 0.65, 5.45], [5.85, 4.36, 5.5], [2.5, 4.35, 5.54], [4.17, 6.96, 7.81], [0.82, 6.96, 7.81], [5.85, 3.12, 7.85], [2.49, 3.12, 7.86], [0.81, 4.76, 9.17], [4.18, 4.73, 9.18], [5.84, 0.9, 9.28], [2.47, 0.9, 9.25], [0.76, 3.48, 11.4], [4.16, 3.56, 11.46], [5.78, 7.21, 11.63], [2.57, 7.18, 11.63], [2.09, 4.89, 12.89], [6.18, 4.89, 13.02], [6.05, 1.22, 13.66], [2.29, 1.18, 13.7], [5.74, 3.46, 15.07], [2.69, 3.48, 15.02], [4.36, 7.54, 15.2], [0.83, 7.4, 15.23], [5.88, 4.74, 17.37], [2.55, 4.73, 17.45], [4.19, 0.99, 17.47], [0.9, 1.05, 17.48], [2.53, 6.92, 18.8], [5.85, 6.93, 18.8], [0.85, 3.22, 18.86], [4.22, 3.21, 18.9], [2.52, 0.6, 21.12], [5.87, 0.59, 21.16], [0.85, 4.44, 21.21], [4.2, 4.44, 21.22], [5.86, 2.8, 22.52], [2.52, 2.83, 22.53], [0.84, 6.65, 22.64], [4.19, 6.65, 22.64], [0.82, 10.42, 4.02], [4.17, 10.42, 4.02], [2.5, 14.17, 4.13], [5.85, 14.13, 4.14], [4.16, 8.2, 5.44], [0.84, 8.2, 5.45], [5.84, 11.92, 5.49], [2.49, 11.92, 5.54], [4.16, 14.53, 7.77], [0.81, 14.52, 7.81], [5.8, 10.68, 7.84], [2.49, 10.68, 7.87], [0.79, 12.31, 9.2], [4.16, 12.28, 9.18], [5.83, 8.46, 9.27], [2.48, 8.45, 9.3], [0.87, 11.06, 11.42], [4.15, 11.11, 11.53], [5.7, 14.77, 11.62], [2.6, 14.72, 11.62], [2.27, 12.51, 12.99], [6.06, 12.51, 12.98], [6.2, 8.81, 13.67], [2.35, 8.69, 13.71], [5.74, 11.04, 15.06], [2.64, 10.99, 15.03], [4.19, 14.93, 15.15], [0.83, 14.92, 15.26], [5.87, 12.29, 17.37], [2.5, 12.28, 17.36], [4.23, 8.57, 17.5], [0.84, 8.56, 17.47], [2.53, 14.5, 18.79], [5.88, 14.48, 18.79], [0.85, 10.77, 18.85], [4.19, 10.78, 18.89], [2.52, 8.15, 21.12], [5.86, 8.15, 21.16], [0.85, 12.01, 21.2], [4.18, 12.0, 21.2], [5.86, 10.36, 22.52], [2.51, 10.39, 22.53], [0.84, 14.21, 22.63], [4.19, 14.21, 22.63], [0.83, 6.3, 2.58], [4.18, 6.3, 2.58], [5.85, 4.36, 3.19], [2.5, 4.4, 3.31], [2.5, 1.3, 3.83], [5.85, 1.3, 3.88], [4.17, 5.94, 5.69], [0.83, 5.94, 5.69], [4.18, 2.85, 6.29], [0.81, 2.85, 6.29], [5.85, 0.91, 7.01], [2.49, 0.92, 7.0], [5.84, 5.38, 7.63], [2.5, 5.39, 7.65], [0.78, 2.48, 9.38], [4.18, 2.47, 9.42], [4.18, 6.93, 10.07], [0.8, 6.96, 10.12], [5.83, 5.04, 10.82], [2.48, 5.05, 10.71], [5.85, 1.98, 11.49], [0.75, 6.87, 13.06], [3.18, 6.44, 13.83], [4.22, 2.66, 13.53], [0.86, 3.16, 13.7], [5.79, 5.78, 15.11], [2.54, 1.32, 15.9], [5.85, 1.29, 15.92], [0.92, 3.34, 16.53], [4.18, 3.23, 16.67], [4.17, 6.3, 17.11], [0.9, 6.26, 17.15], [2.53, 1.65, 19.03], [5.88, 1.62, 19.03], [2.53, 4.72, 19.66], [5.87, 4.73, 19.63], [0.85, 6.64, 20.36], [4.2, 6.64, 20.37], [0.84, 2.18, 20.97], [4.2, 2.17, 20.99], [5.86, 5.09, 22.78], [2.52, 5.09, 22.83], [2.51, 0.63, 23.35], [5.86, 0.59, 23.47], [0.84, 2.52, 24.08], [4.19, 2.52, 24.08], [0.82, 13.86, 2.58], [4.18, 13.86, 2.58], [5.85, 11.92, 3.19], [2.5, 11.96, 3.31], [2.5, 8.85, 3.82], [5.84, 8.86, 3.88], [4.17, 13.5, 5.67], [0.82, 13.5, 5.69], [4.15, 10.4, 6.28], [0.83, 10.4, 6.29], [5.83, 8.47, 7.01], [2.5, 8.47, 7.04], [5.83, 12.94, 7.62], [2.48, 12.94, 7.65], [0.82, 10.02, 9.44], [4.15, 10.02, 9.48], [4.16, 14.48, 10.0], [0.8, 14.51, 10.12], [5.84, 12.58, 10.74], [2.48, 12.59, 10.74], [5.79, 9.49, 11.48], [2.52, 9.48, 11.51], [0.79, 14.38, 13.08], [4.16, 13.85, 13.16], [4.24, 10.03, 13.55], [0.85, 10.64, 13.64], [2.5, 13.33, 15.16], [5.91, 13.35, 15.16], [2.54, 8.82, 15.95], [5.96, 8.95, 15.96], [0.85, 10.77, 16.54], [4.18, 10.76, 16.66], [4.19, 13.84, 17.17], [0.84, 13.87, 17.22], [2.52, 9.18, 19.01], [5.88, 9.19, 19.03], [2.52, 12.29, 19.63], [5.87, 12.28, 19.63], [0.84, 14.22, 20.36], [4.2, 14.21, 20.36], [0.85, 9.74, 20.97], [4.19, 9.74, 20.98], [5.86, 12.64, 22.78], [2.51, 12.64, 22.83], [2.51, 8.18, 23.34], [5.86, 8.15, 23.47], [0.84, 10.08, 24.08], [4.18, 10.08, 24.07], [2.49, 1.94, 11.5]]}, "run_times": ["search for forms and paths on the learned potential PET-MAD (223 atoms): 11,368 s on 16 vCPUs (Intel Xeon).", "r²SCAN relaxations of forms, paths and saddles in the DFT code, 26 runs (223 atoms): 21 to 203 s each on one H100.", "force constants on the learned potential PET-MAD, from which DFT's optimiser starts, 23 runs (223 atoms): 73 to 526 s each on 8 vCPUs (AMD EPYC, Intel Xeon).", "search for forms and paths on the learned potential PET-MAD, 16 runs (95 to 223 atoms): 2 to 726 s each on 8 vCPUs (AMD EPYC, Intel Xeon).", "r²SCAN single point, with a search for lower electronic states, in the DFT code, 21 runs (223 atoms): 57 to 77 s each on one H100.", "PBEsol stresses of the perfect crystal, for its lattice, in the DFT code (8 atoms): 54 s on 16 vCPUs (AMD EPYC).", "PBEsol single point, with a search for lower electronic states, in the DFT code, 6 runs (223 atoms): 31 to 46 s each on one H100.", "RPBE stresses of the perfect crystal, for its lattice, in the DFT code (8 atoms): 49 s on 16 vCPUs (AMD EPYC).", "RPBE single point, with a search for lower electronic states, in the DFT code, 6 runs (223 atoms): 30 to 37 s each on one H100.", "r²SCAN single point, with a search for lower electronic states, in the DFT code (224 atoms): 55 s on one H200.", "PBEsol single point, with a search for lower electronic states, in the DFT code (224 atoms): 27 s on one H200.", "RPBE single point, with a search for lower electronic states, in the DFT code (224 atoms): 39 s on one H200.", "r²SCAN relaxations of forms, paths and saddles in the DFT code, 8 runs (95 atoms): 256 to 835 s each on 8 vCPUs (AMD EPYC 9755).", "r²SCAN single point, with a search for lower electronic states, in the DFT code, 5 runs (95 to 96 atoms): 413 to 728 s each on 8 vCPUs (AMD EPYC, AMD EPYC 9755).", "PBEsol single point, with a search for lower electronic states, in the DFT code, 3 runs (95 to 96 atoms): 172 to 258 s each on 8 vCPUs (AMD EPYC, AMD EPYC 9755).", "RPBE single point, with a search for lower electronic states, in the DFT code, 3 runs (95 to 96 atoms): 156 to 262 s each on 8 vCPUs (AMD EPYC, AMD EPYC 9755)."]}